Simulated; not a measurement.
{"formula": "YRh6Ge3Si", "space_group": "P-6m2", "property": "Bader charges", "method": {"name": "r²SCAN, with Bader's analysis of the density", "program": "our DFT code", "known_error": "In our tests on over 100 crystals, our DFT code's and VASP's mean charges of an element differed by 0.01 e in the median, and by about 0.3 e at most, in perchlorates, where our DFT code's match a calculation with all the electrons."}, "notes": ["Sites are numbered by element in the order of the structure's list, and are given only where an element's atoms differ by 0.05 e or more.", "A Bader charge is not an oxidation state: in a salt it's usually smaller, and in an alloy it also counts how the atoms share the space.", "Our own script averages the atoms' charges, and gives any maximum of the density on a bond between two like atoms of a non-metal or metalloid to those atoms.", "Electrons between the atoms, as in an electride, count as an atom's unless the density has a maximum there."], "values": {"mean_charges_e": {"Y": 1.8, "Rh": -0.54, "Ge": 0.18, "Si": 0.91}, "charges_of_unlike_sites_e": {"Rh1": -0.47, "Rh2": -0.62}, "mean_basin_volumes_Å3": {"Y": 14.8, "Rh": 16.6, "Ge": 14.0, "Si": 9.3}}, "structure": {"cell": {"a": 7.101, "c": 3.798}, "sites": [["Y", "1a", 0, 0, 0], ["Rh", "3j", 0.5306, 0.4694, 0], ["Rh", "3k", 0.2023, 0.7977, 0.5], ["Ge", "3k", 0.8032, 0.1968, 0.5], ["Si", "1c", "1/3", "2/3", 0]], "relaxed_in": "r²SCAN", "starting_structure": "a guess, made by putting other elements into another crystal's structure, and relaxing or resizing it with learned potentials"}, "ground_state": {"method": "r²SCAN", "program": "our DFT code", "energy_above_hull_meV_per_atom": 0, "magnetic_order": "none"}, "run_times": {"this_property": ["Our DFT code, r²SCAN single point with Bader charges (11 atoms, 637 k-points): 54 s on 4 vCPUs (AMD EPYC)."]}}